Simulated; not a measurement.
{"material": "P6₄22 TaSi₂(0001) on R-3m BaTiF₆(11-20)", "family": "metals on semiconductors and insulators", "design": {"substrate": "BaTiF6", "film": "TaSi2", "fit": 1}, "method": "One abrupt interface between two stoichiometric slabs in vacuum, at 0 K, with the film strained to the substrate. Indices are on the axes of each space group's standard setting. Each crystal was relaxed beforehand in r²SCAN+rVV10 in VASP. The learned potential PET-MAD ranked its faces and endings, and with D3 chose the arrangement, and but for magnetic metals and some other magnets set the film's thinning and inner displacements and each slab's far face, which DFT holds as they are. r²SCAN+rVV10 in our DFT code (PAW, 480 eV, dipole correction) relaxed up to 6 Å on each side of the interface, and the same atoms of each slab alone, for up to three pairs of endings. The values are those of the pair with the highest work of separation less the cost of its two cuts, which is the potential's less what the bare slabs gain in DFT. Band edges are those of the unstrained bulk crystals in HSE06, plus any spin–orbit shift from r²SCAN in VASP, lined up by the atoms' potentials in each slab's middle, and followed to the interface along any field there.", "check_against_measurements": {"summary": "The barriers were compared with published measurements on 249 pairs, whatever face was measured and with a pair's two barriers related by its measured gap, and were 0.45 eV off for electrons and 0.53 for holes (root mean square), with the largest misses on wide gaps. Their differences between two substrates under one metal beat predicting none, though for electrons only narrowly without the gaps of over 5 eV, but those between two metals on one substrate didn't: they were 0.44 eV off against 0.38, though 70% of those measured at 0.2 eV or more had the right sign. The works were compared with those of 62 pairs, mostly from liquid drops on ceramics or glass and then raised by 28% (the median by which the solid metals' calculated surface energies exceed their liquids' measured surface tensions), and were 0.76 J/m² too high on average, most of all on nitrides, SiC and diamond, and their differences were worse than predicting none (1.04 against 0.54 J/m²). The dipole is unchecked. Where two metals' barriers were calculated to differ by 0.65 eV or more, the measured difference was typically a third of that, so a ranking of metals is the calculation's, and may not hold in real contacts. The 25 electron barriers that were calculated at 0.6 eV or less, with 1.5 eV or more for holes, were 0.5 eV too low on average. About a fifth of the library was added after this comparison: most of its magnets, ordered alloys and semimetals, every crystal of over 24 atoms, and those with Pr, Nd or a noble gas. Eleven electron barriers with those metals, seven of them Cr's, were then 0.77 eV off, or 0.43 without Cr on BN, which was 2.2 eV too low. Three more were stopped unfinished.", "properties": {"electron barrier": {"bar": "missed, with an error in a change of substrate of 0.63 eV, against a bar of 0.40 and 1.31 for predicting no change", "least_change_taken_as_resolved": "0.65 eV"}, "hole barrier": {"bar": "missed, with an error in a change of substrate of 0.80 eV, against a bar of 0.40 and 1.71 for predicting no change", "least_change_taken_as_resolved": "0.8 eV"}}, "failed": {"a barrier's change between two metals on one substrate": "an error of 0.44 eV, against a bar of 0.40 and 0.38 for predicting no change", "work of separation": "an error in a change of 1.04 J/m², against a bar of 0.45 and 0.54 for predicting no change"}}, "known_limit": "Against measurements of liquid metals on crystals with a gap, this method's works of separation did worse than predicting no change. They are those of ideal, clean faces, and can be many times the measured ones, above all on diamond, SiC and nitrides.", "warnings": ["Nothing tests how far the two crystals would react in time, or whether this interface could be grown. Other faces, endings or oxygen contents can give very different values."], "caution": "Some of these results are doubtful; see the notes after them.", "substrate": {"formula": "BaTiF6", "space_group": "R-3m", "lattice_lengths_A": [7.346, 7.346, 7.177], "face": "(11-20)", "cells_in_the_ending": 1, "outer_planes_before_relaxing": "F₂, BaTiF₂ at 1.3 Å, F₂ at 2.6 Å", "on_the_relaxed_bare_face": "each element's outermost atom lies at a depth of 0.0 Å for F, 1.2 Å for Ti and 1.4 Å for Ba", "hse06_gap_eV": 6.64, "r2scan_rvv10_gap_without_spin_orbit_coupling_eV": 4.98, "spin_orbit_coupling_included": true, "bare_ionisation_energy_eV": 10.69, "bare_electron_affinity_eV": 4.05}, "film": {"formula": "TaSi2", "space_group": "P6_422", "lattice_lengths_A": [4.767, 4.767, 6.553], "face": "(0001)", "cells_in_the_ending": 1, "outer_planes_before_relaxing": "TaSi₂, TaSi₂ at 2.2 Å", "on_the_relaxed_bare_face": "each element's outermost atom lies at a depth of 0.0 Å for Si and 0.2 Å for Ta", "note": "The lattice lengths are the unstrained crystal's, and the bare levels the strained film's.", "bare_work_function_eV": 4.35}, "fit": "3 cells of TaSi₂(0001) on 2 of BaTiF₆(11-20), with [11-20] along [1-10-1], in 60.9 Å² and 134 atoms; the film is strained by +2.7% and +0.4% in the plane and −0.4% along its normal", "values": {"electron_barrier_eV": 0.57, "hole_barrier_eV": 6.07, "work_of_separation_J_per_m2": 0.67, "shortest_distance_across_A": 2.1, "interface_dipole_eV": -0.27}, "standard_errors": {"electron_barrier_eV": 0.2, "hole_barrier_eV": 0.2, "interface_dipole_eV": 0.2}, "definitions": {"electron_barrier_eV": "The substrate's conduction edge less the Fermi level.", "hole_barrier_eV": "The Fermi level less the substrate's valence edge.", "work_of_separation_J_per_m2": "The energy to part the interface into two relaxed slabs, with the film still strained.", "shortest_distance_across_A": "The shortest distance between an atom of the substrate and one of the film.", "interface_dipole_eV": "How far joining raises the film's levels against the substrate's, from where a common vacuum level puts them.", "standard_errors": "Rough allowances for tied endings, a field in a slab, charge in r²SCAN's bands or a semimetal's gap on the k-mesh. They aren't statistical, and leave out the method's own error."}, "search": ["the learned potential PET-MAD, with D3's dispersion, relaxed 32 placings, and has a work of separation of 1.07 J/m² for this one", "BaTiF₆ ends, before relaxing and in one cell of its face, in F₂, BaTiF₂ at 1.3 Å, F₂ at 2.6 Å", "TaSi₂ ends, before relaxing and in one cell of its face, in TaSi₂, TaSi₂ at 2.2 Å", "TaSi₂ is chiral, and the search may have laid it in either hand"], "other_endings": [], "bonding": "shortest distance across 2.10 Å (Ta–F, the film's atom first); contacts within 1.17 times their covalent radii and 0.7 Å of both atoms' shortest: Ta–F 4.9 per nm² at 2.10 Å", "structure": {"cell_A": [[4.869, 0.0, 0.0], [2.182, 12.502, 0.0], [0.0, 0.0, 44.8]], "symbols": "F F Ba Ti F F F F F F Ba Ti F F F F F F Ba Ti F F F F F F Ba Ti F F F F F F Ba Ti F F F F F F Ba Ti F F F F F F Ba Ti F F F F F F Ba Ti F F F F F F Ba Ti F F F F F F Ba Ti F F F F Ta Si Si Ta Si Si Ta Si Si Ta Si Si Ta Si Si Ta Si Si Ta Si Si Ta Si Si Ta Si Si Ta Si Si Ta Si Si Ta Si Si Ta Si Si Ta Si Si Ta Si Si Ta Si Si Ta Si Si Ta Si Si", "substrate_atoms": 80, "positions_from_the_learned_potential_A": [[2.91, 3.91, 7.11], [0.61, 2.34, 7.11], [3.53, 6.25, 8.52], [1.77, 3.13, 8.3], [2.63, 1.44, 8.31], [0.9, 4.81, 8.32], [0.62, 2.49, 9.68], [2.92, 3.76, 9.68], [3.63, 0.62, 10.82], [4.76, 5.63, 10.82], [4.2, 3.13, 12.11], [1.09, 6.25, 12.11], [1.84, 4.53, 12.11], [1.69, 1.72, 12.11], [4.75, 5.63, 13.4], [3.64, 0.62, 13.4], [2.97, 3.74, 14.49], [0.56, 2.51, 14.49], [3.53, 6.25, 15.78], [1.76, 3.13, 15.78], [2.51, 1.41, 15.78], [1.02, 4.84, 15.78], [0.56, 2.51, 17.08], [2.97, 3.74, 17.08], [3.64, 0.62, 18.16], [4.75, 5.63, 18.16], [4.22, 3.1, 19.33], [1.11, 6.22, 19.41], [1.88, 4.54, 19.38], [1.65, 1.66, 19.55], [4.81, 5.49, 20.7], [3.64, 0.63, 20.75], [2.82, 3.62, 21.6], [5.28, 2.62, 22.13], [4.84, 0.14, 23.05], [1.87, 3.24, 23.11], [2.4, 1.42, 23.28], [1.24, 5.01, 23.14], [0.94, 3.02, 24.79], [3.35, 3.8, 24.05], [6.44, 10.16, 7.11], [4.13, 8.59, 7.11], [0.0, 0.0, 8.52], [5.29, 9.38, 8.3], [6.15, 7.69, 8.31], [4.42, 11.06, 8.32], [4.14, 8.74, 9.68], [6.44, 10.01, 9.68], [2.29, 6.87, 10.82], [3.42, 11.88, 10.82], [2.85, 9.38, 12.11], [4.62, 12.5, 12.11], [5.36, 10.78, 12.11], [5.21, 7.97, 12.11], [3.41, 11.88, 13.4], [2.3, 6.87, 13.4], [6.49, 9.99, 14.49], [4.08, 8.76, 14.49], [2.18, 12.5, 15.78], [5.29, 9.38, 15.78], [6.03, 7.66, 15.78], [4.54, 11.1, 15.78], [4.08, 8.76, 17.08], [6.49, 9.99, 17.08], [2.3, 6.87, 18.16], [3.41, 11.88, 18.16], [2.87, 9.35, 19.37], [4.62, 12.48, 19.44], [5.4, 10.78, 19.51], [5.17, 7.92, 19.56], [3.46, 11.8, 20.8], [2.27, 6.88, 20.76], [5.77, 10.37, 22.48], [3.82, 8.78, 22.32], [3.68, 6.21, 22.9], [4.81, 9.49, 23.78], [5.83, 7.95, 23.66], [3.29, 10.5, 24.05], [3.49, 7.91, 24.82], [5.57, 11.23, 24.79], [3.16, 11.57, 37.56], [5.55, 10.25, 37.69], [3.44, 0.41, 37.69], [2.14, 1.15, 35.52], [4.39, 10.81, 35.5], [6.78, 12.33, 35.5], [5.59, 11.57, 33.35], [3.23, 10.15, 33.34], [0.88, 0.49, 33.35], [3.15, 11.57, 31.17], [5.55, 10.16, 31.21], [3.43, 0.49, 31.19], [2.14, 1.15, 29.06], [4.41, 10.81, 29.04], [6.78, 12.34, 29.02], [5.57, 11.56, 26.87], [3.19, 10.26, 26.96], [0.92, 0.39, 26.84], [5.68, 7.41, 37.56], [3.2, 6.08, 37.69], [3.27, 8.75, 37.69], [1.98, 9.49, 35.52], [2.04, 6.64, 35.5], [4.43, 8.17, 35.5], [3.24, 7.4, 33.35], [5.75, 5.99, 33.34], [5.58, 8.83, 33.35], [5.67, 7.4, 31.15], [3.21, 5.99, 31.19], [3.28, 8.81, 31.19], [1.96, 9.48, 29.09], [2.06, 6.64, 29.0], [4.44, 8.16, 28.99], [3.27, 7.44, 26.84], [5.74, 6.06, 26.84], [5.69, 8.76, 26.84], [3.33, 3.24, 37.56], [0.85, 1.92, 37.69], [0.92, 4.58, 37.69], [4.49, 5.32, 35.52], [4.56, 2.48, 35.5], [2.08, 4.0, 35.5], [0.88, 3.24, 33.35], [3.4, 1.82, 33.34], [3.23, 4.66, 33.35], [3.32, 3.24, 31.16], [0.85, 1.83, 31.19], [0.92, 4.65, 31.19], [4.51, 5.33, 29.06], [4.56, 2.48, 29.01], [2.09, 4.0, 29.0], [0.9, 3.22, 26.86], [3.38, 1.87, 26.87], [3.3, 4.61, 26.84]], "relaxed_positions_A": [[2.91, 3.91, 7.11], [0.61, 2.34, 7.11], [3.53, 6.25, 8.52], [1.77, 3.13, 8.3], [2.63, 1.44, 8.31], [0.9, 4.81, 8.32], [0.62, 2.49, 9.68], [2.92, 3.76, 9.68], [3.63, 0.62, 10.82], [4.76, 5.63, 10.82], [4.2, 3.13, 12.11], [1.09, 6.25, 12.11], [1.84, 4.53, 12.11], [1.69, 1.72, 12.11], [4.75, 5.63, 13.4], [3.64, 0.62, 13.4], [2.97, 3.74, 14.49], [0.56, 2.51, 14.49], [3.53, 6.25, 15.78], [1.76, 3.13, 15.78], [2.51, 1.41, 15.78], [1.02, 4.84, 15.78], [0.56, 2.51, 17.08], [2.97, 3.74, 17.08], [3.64, 0.62, 18.16], [4.75, 5.63, 18.16], [4.22, 3.09, 19.4], [1.11, 6.21, 19.43], [1.87, 4.52, 19.35], [1.65, 1.66, 19.55], [4.81, 5.49, 20.73], [3.66, 0.64, 20.74], [2.81, 3.68, 21.58], [5.26, 2.64, 22.07], [4.83, 0.17, 23.04], [1.86, 3.23, 23.09], [2.38, 1.4, 23.2], [1.23, 5.02, 23.17], [0.9, 2.98, 24.74], [3.35, 3.75, 24.04], [6.44, 10.16, 7.11], [4.13, 8.59, 7.11], [0.0, 0.0, 8.52], [5.29, 9.38, 8.3], [6.15, 7.69, 8.31], [4.42, 11.06, 8.32], [4.14, 8.74, 9.68], [6.44, 10.01, 9.68], [2.29, 6.87, 10.82], [3.42, 11.88, 10.82], [2.85, 9.38, 12.11], [4.62, 12.5, 12.11], [5.36, 10.78, 12.11], [5.21, 7.97, 12.11], [3.41, 11.88, 13.4], [2.3, 6.87, 13.4], [6.49, 9.99, 14.49], [4.08, 8.76, 14.49], [2.18, 12.5, 15.78], [5.29, 9.38, 15.78], [6.03, 7.66, 15.78], [4.54, 11.1, 15.78], [4.08, 8.76, 17.08], [6.49, 9.99, 17.08], [2.3, 6.87, 18.16], [3.41, 11.88, 18.16], [2.88, 9.34, 19.5], [4.62, 12.47, 19.45], [5.4, 10.76, 19.5], [5.19, 7.92, 19.56], [3.46, 11.79, 20.82], [2.3, 6.85, 20.76], [5.86, 10.38, 22.42], [3.87, 8.74, 22.25], [3.68, 6.21, 22.96], [4.88, 9.48, 23.71], [5.9, 7.92, 23.56], [3.37, 10.54, 23.95], [3.6, 8.02, 24.8], [5.61, 11.23, 24.75], [3.14, 11.57, 37.59], [5.54, 10.25, 37.73], [3.43, 0.41, 37.72], [2.13, 1.15, 35.55], [4.38, 10.81, 35.53], [6.77, 12.33, 35.53], [5.57, 11.57, 33.38], [3.22, 10.15, 33.38], [0.87, 0.49, 33.38], [3.12, 11.57, 31.19], [5.52, 10.15, 31.22], [3.43, 0.49, 31.21], [2.12, 1.16, 29.09], [4.4, 10.81, 29.03], [6.75, 12.35, 29.0], [5.54, 11.56, 26.82], [3.14, 10.29, 26.95], [0.97, 0.45, 26.84], [5.66, 7.41, 37.59], [3.19, 6.08, 37.73], [3.26, 8.75, 37.72], [1.96, 9.49, 35.55], [2.03, 6.64, 35.53], [4.42, 8.17, 35.53], [3.22, 7.4, 33.38], [5.74, 5.99, 33.38], [5.57, 8.83, 33.38], [5.66, 7.4, 31.18], [3.17, 5.99, 31.2], [3.27, 8.81, 31.2], [1.95, 9.5, 29.09], [2.04, 6.62, 28.98], [4.41, 8.18, 28.98], [3.28, 7.43, 26.8], [5.66, 5.97, 26.77], [5.74, 8.71, 26.79], [3.31, 3.24, 37.59], [0.84, 1.92, 37.73], [0.91, 4.58, 37.72], [4.48, 5.32, 35.55], [4.54, 2.48, 35.53], [2.07, 4.0, 35.53], [0.87, 3.24, 33.38], [3.39, 1.82, 33.38], [3.22, 4.66, 33.38], [3.3, 3.24, 31.19], [0.81, 1.82, 31.21], [0.92, 4.65, 31.2], [4.49, 5.33, 29.07], [4.55, 2.48, 29.0], [2.06, 4.01, 29.0], [0.88, 3.21, 26.83], [3.31, 1.83, 26.84], [3.3, 4.7, 26.8]], "largest_force_eV_per_A": 0.065}, "notes_on_the_results": {"warnings": ["Alone, the slab of BaTiF₆ carries a field, by which its bare levels were moved 0.12 eV.", "The Fermi level has reached r²SCAN's own conduction band, whose carriers hold it back, so the barriers are less sure. The edges are read just behind the relaxed atoms.", "The joined cell has rearranged, moving an atom of F in BaTiF₆ by 1.6 Å, and another search could end elsewhere."]}, "run_times": ["structure search with the learned potential PET-MAD and D3 (134 atoms): 247 s on 16 vCPUs (AMD EPYC).", "r²SCAN+rVV10 potentials and edges of a bulk crystal in our DFT code (8 atoms): 5 s on 16 vCPUs (AMD EPYC).", "HSE06 band edges of a bulk crystal in our DFT code (8 atoms): 7 s on 16 vCPUs (AMD EPYC).", "r²SCAN+rVV10 relaxation of a slab in our DFT code, 3 runs (54 to 134 atoms): 58 to 442 s each on 16 vCPUs (AMD EPYC, Intel Xeon).", "r²SCAN+rVV10 single point of a slab in our DFT code (134 atoms): 264 s on 60 vCPUs (AMD EPYC).", "r²SCAN+rVV10 single point of a slab in our DFT code, 2 runs (54 to 80 atoms): 41 to 94 s each on 16 vCPUs (AMD EPYC)."]}